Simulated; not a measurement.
{"material": "Fm-3m PbSe(100) on Pn-3m SiC₂N₄(100)", "family": "junctions of semiconductors and insulators", "design": {"substrate": "SiC2N4", "film": "PbSe", "fit": 1}, "method": "One abrupt interface between two stoichiometric slabs in vacuum, at 0 K, with the film strained to the substrate. Indices are on the axes of each space group's standard setting. Each crystal was relaxed beforehand in r²SCAN+rVV10 in VASP. The learned potential PET-MAD ranked its faces and endings, and with D3 chose the arrangement, and but for magnetic metals and some other magnets set the film's thinning and inner displacements and each slab's far face, which DFT holds as they are. r²SCAN+rVV10 in our DFT code (PAW, 480 eV, dipole correction) relaxed up to 6 Å on each side of the interface, and the same atoms of each slab alone, for up to three pairs of endings. The values are those of the pair with the highest work of separation less the cost of its two cuts, which is the potential's less what the bare slabs gain in DFT. That pair's bare substrate is then looked up in a table, made once beforehand, of the slabs that this library's calculations relaxed for the same cut of that face. The lowest in the same cell and on the same k-mesh is taken, unless one on another mesh, or in a smaller cell that tiles this one, is clearly lower. Any with more paired anions is passed over. The table's slab is run as it stands, in this cell and on this k-mesh, and here it's 0.82 J/m² lower than the search's own. So the work of separation, the substrate's bare levels and the dipole are that slab's. The bare film is the search's own, and may not be its lowest. The film is then joined to that slab again, as it is wherever under 0.5 J/m² of work is left. On that build the new cell ends 0.36 J/m² below the first, so it's reported, and its positions from the learned potential are that placing's. The single points of both bare slabs are then that build's too, as are the bulk runs that line the slabs up. HSE06's edges are from an earlier build, and keep the places that they have there against the middle of r²SCAN+rVV10's gap. Band edges are those of the unstrained bulk crystals in HSE06, plus any spin–orbit shift, lined up by the atoms' potentials in each slab's middle, and followed to the interface along any field there. The spin–orbit shifts of PbSe are HSE06's own, on that build. They're how far the whole zone's edges move, against the mean potential, when the coupling is turned on.", "check_against_measurements": {"summary": "The valence offsets were compared with published measurements on 103 pairs, whatever face was measured, and the conduction offsets on 40, many of them derived from measured gaps. They were 0.91 and 0.93 eV off (root mean square). Half of the valence offsets were within 0.38 eV, but 19 missed by over 1 eV, and the worst by 3.9 eV. Sorted afterwards, those with a face that is said to be made neutral by a partly filled plane, or with a warning of a field, did no better than predicting no change, and those with a gap of over 6 eV were about 1.2 eV off. The work and the dipole are unchecked. About a fifth of the library was added after this comparison: most of its magnets, ordered alloys and semimetals, every crystal of over 24 atoms, and those with Pr, Nd or a noble gas.", "properties": {"valence offset": {"bar": "missed, with a mean error in a change of 0.92 eV, against a bar of 0.35 and 1.76 for predicting no change", "least_change_taken_as_resolved": "0.95 eV"}, "conduction offset": {"bar": "missed, with a mean error in a change of 0.70 eV, against a bar of 0.35 and 1.42 for predicting no change", "least_change_taken_as_resolved": "0.95 eV"}}}, "known_limit": "Our DFT code often warns that a k-mesh, which is shifted off Γ, lacks the crystal's symmetry. For 107 bulk crystals with that warning, the HSE06 gaps were within 0.1 eV of VASP's. Its effect on the slabs is untested.", "warnings": ["Nothing tests how far the two crystals would react in time, or whether this interface could be grown. Other faces, endings or oxygen contents can give very different values."], "caution": "Some of these results are doubtful; see the notes after them.", "substrate": {"formula": "SiC2N4", "space_group": "Pn-3m", "lattice_lengths_A": [6.639, 6.639, 6.639], "face": "(100)", "cells_in_the_ending": 1, "outer_planes_before_relaxing": "N, C at 0.7 Å, N at 1.4 Å, Si at 2.4 Å (the cut goes through a plane of N₂, and leaves it partly filled, with N)", "on_the_relaxed_bare_face": "each element's outermost atom lies at a depth of 0.0 Å for N, 0.0 Å for C and 0.8 Å for Si", "hse06_gap_eV": 5.56, "r2scan_rvv10_gap_without_spin_orbit_coupling_eV": 4.79, "spin_orbit_coupling_included": false, "bare_ionisation_energy_eV": 7.43, "bare_electron_affinity_eV": 1.87}, "film": {"formula": "PbSe", "space_group": "Fm-3m", "lattice_lengths_A": [6.145, 6.145, 6.145], "face": "(100)", "cells_in_the_ending": 1, "outer_planes_before_relaxing": "PbSe, PbSe at 3.1 Å", "on_the_relaxed_bare_face": "each element's outermost atom lies at a depth of 0.0 Å for Se and 0.1 Å for Pb", "note": "The lattice lengths are the unstrained crystal's, and the bare levels the strained film's.", "hse06_gap_eV": 0.15, "r2scan_rvv10_gap_without_spin_orbit_coupling_eV": 0.57, "spin_orbit_coupling_included": true, "bare_ionisation_energy_eV": 4.41, "bare_electron_affinity_eV": 4.26}, "fit": "5 cells of PbSe(100) on 2 of SiC₂N₄(100), with [031] along [011], in 88.2 Å² and 164 atoms; the film is strained by −3.4% and −3.4% in the plane and +1.0% along its normal", "values": {"valence_offset_eV": 3.28, "conduction_offset_eV": -2.13, "work_of_separation_J_per_m2": 0.16, "shortest_distance_across_A": 3.21, "interface_dipole_eV": 0.26, "alignment": "straddling (type I), with the lower conduction edge in PbSe and the higher valence edge in PbSe"}, "standard_errors": {}, "definitions": {"valence_offset_eV": "The film's valence edge less the substrate's.", "conduction_offset_eV": "The film's conduction edge less the substrate's.", "work_of_separation_J_per_m2": "The energy to part the interface into two relaxed slabs, with the film still strained.", "shortest_distance_across_A": "The shortest distance between an atom of the substrate and one of the film.", "interface_dipole_eV": "How far joining raises the film's levels against the substrate's, from where a common vacuum level puts them."}, "search": ["the learned potential PET-MAD, with D3's dispersion, relaxed 32 placings, and has a work of separation of 0.80 J/m² for the first joined cell, against its own bare slabs", "SiC₂N₄ ends, before relaxing and in one cell of its face, in N, C at 0.7 Å, N at 1.4 Å, Si at 2.4 Å (the cut goes through a plane of N₂, and leaves it partly filled, with N)", "PbSe ends, before relaxing and in one cell of its face, in PbSe, PbSe at 3.1 Å"], "other_endings": [], "bonding": "shortest distance across 3.21 Å (Pb–N, the film's atom first); contacts within 1.17 times their covalent radii and 0.7 Å of both atoms' shortest: none", "structure": {"cell_A": [[6.639, 6.639, 0.0], [-6.639, 6.639, 0.0], [0.0, 0.0, 56.0]], "symbols": "N C N Si N N C C N N Si N N C C N N Si N N C C N N Si N N C C N N Si N N C C N N Si N C N N C N Si N N C C N N Si N N C C N N Si N N C C N N Si N N C C N N Si N N C C N N Si N C N Pb Se Pb Se Pb Se Pb Se Pb Se Pb Se Pb Se Pb Se Pb Se Pb Se Pb Se Pb Se Pb Se Pb Se Pb Se Pb Se Pb Se Pb Se Pb Se Pb Se Pb Se Pb Se Pb Se Pb Se Pb Se Pb Se Pb Se Pb Se Pb Se Pb Se Pb Se Pb Se Pb Se Pb Se Pb Se Pb Se Pb Se Pb Se Pb Se Pb Se", "substrate_atoms": 84, "positions_from_the_learned_potential_A": [[-0.39, 6.99, 6.77], [-0.68, 7.79, 7.58], [-0.92, 8.73, 8.45], [-2.16, 9.02, 9.4], [-3.49, 8.05, 9.63], [-2.28, 10.46, 10.25], [-4.54, 7.9, 10.22], [-1.53, 11.42, 10.4], [1.06, 1.09, 10.77], [5.75, 5.76, 10.58], [-6.58, 6.68, 11.66], [-0.97, 7.61, 12.58], [0.97, 5.67, 12.58], [-1.66, 8.3, 13.28], [1.66, 4.98, 13.28], [-2.35, 8.99, 13.97], [2.35, 4.29, 13.97], [3.32, 3.32, 14.94], [-4.29, 8.99, 15.9], [4.29, 4.29, 15.9], [-4.98, 8.3, 16.6], [4.98, 4.98, 16.6], [-5.67, 7.61, 17.29], [-0.97, 12.31, 17.29], [0.0, 0.0, 18.26], [-0.97, 7.61, 19.22], [0.97, 5.67, 19.22], [-1.66, 8.3, 19.92], [1.66, 4.98, 19.92], [-2.35, 8.99, 20.61], [2.35, 4.29, 20.61], [3.72, 3.72, 21.45], [-3.57, 9.71, 22.89], [-1.75, 11.53, 21.86], [-4.4, 8.87, 22.61], [-1.08, 12.19, 22.63], [-5.24, 8.02, 22.35], [-0.41, 12.86, 23.4], [-5.88, 7.38, 23.81], [-0.09, 4.53, 24.64], [0.0, 3.31, 24.6], [0.1, 2.1, 24.65], [6.25, 6.99, 6.77], [-0.68, 1.15, 7.58], [-0.92, 2.09, 8.45], [-2.16, 2.38, 9.4], [3.15, 8.05, 9.63], [-2.28, 3.82, 10.25], [2.1, 7.9, 10.22], [-1.53, 4.78, 10.4], [1.06, 7.73, 10.77], [-0.89, 5.76, 10.58], [0.05, 6.68, 11.66], [5.67, 7.61, 12.58], [-5.67, 5.67, 12.58], [-1.66, 1.66, 13.28], [-4.98, 4.98, 13.28], [-2.35, 2.35, 13.97], [-4.29, 4.29, 13.97], [-3.32, 3.32, 14.94], [2.35, 8.99, 15.9], [-2.35, 4.29, 15.9], [1.66, 8.3, 16.6], [-1.66, 4.98, 16.6], [0.97, 7.61, 17.29], [-0.97, 5.67, 17.29], [0.0, 6.64, 18.26], [5.67, 7.61, 19.22], [-5.67, 5.67, 19.22], [-1.66, 1.66, 19.92], [-4.98, 4.98, 19.92], [-2.35, 2.35, 20.61], [-4.29, 4.29, 20.61], [2.91, 9.55, 21.45], [1.75, 8.38, 21.86], [-3.08, 3.56, 22.89], [1.08, 7.72, 22.63], [-2.24, 4.4, 22.61], [0.41, 7.05, 23.39], [-1.4, 5.24, 22.35], [-0.75, 5.88, 23.81], [-4.53, 6.73, 24.65], [-3.32, 6.63, 24.61], [-2.1, 6.54, 24.65], [-0.71, 7.95, 49.23], [-2.03, 10.6, 49.23], [-2.03, 10.59, 46.3], [-0.7, 7.94, 46.3], [-0.71, 7.94, 43.1], [-2.04, 10.6, 43.1], [-2.04, 10.6, 39.99], [-0.71, 7.94, 39.99], [-0.71, 7.94, 36.89], [-2.04, 10.6, 36.89], [-2.04, 10.6, 33.79], [-0.71, 7.94, 33.79], [-0.71, 7.94, 30.61], [-2.04, 10.6, 30.64], [-2.03, 10.6, 27.7], [-0.71, 7.94, 27.64], [3.27, 6.62, 49.23], [1.95, 9.28, 49.23], [1.95, 9.27, 46.3], [3.28, 6.61, 46.3], [3.28, 6.61, 43.1], [1.95, 9.27, 43.1], [1.95, 9.27, 39.99], [3.28, 6.61, 39.99], [3.28, 6.61, 36.89], [1.95, 9.27, 36.89], [1.95, 9.27, 33.79], [3.28, 6.61, 33.79], [3.27, 6.61, 30.61], [1.95, 9.27, 30.64], [1.95, 9.27, 27.7], [3.28, 6.61, 27.64], [-2.04, 3.97, 49.23], [-3.36, 6.62, 49.23], [-3.36, 6.61, 46.3], [-2.03, 3.95, 46.3], [-2.04, 3.96, 43.1], [-3.36, 6.61, 43.1], [-3.36, 6.61, 39.99], [-2.04, 3.96, 39.99], [-2.04, 3.96, 36.89], [-3.36, 6.61, 36.89], [-3.36, 6.61, 33.79], [-2.04, 3.96, 33.79], [-2.04, 3.96, 30.61], [-3.36, 6.61, 30.64], [-3.36, 6.62, 27.7], [-2.03, 3.96, 27.64], [1.94, 2.64, 49.23], [0.62, 5.29, 49.23], [0.62, 5.28, 46.3], [1.95, 2.62, 46.3], [1.95, 2.63, 43.1], [0.62, 5.28, 43.1], [0.62, 5.28, 39.99], [1.95, 2.63, 39.99], [1.95, 2.63, 36.89], [0.62, 5.28, 36.89], [0.62, 5.28, 33.79], [1.95, 2.63, 33.79], [1.95, 2.63, 30.61], [0.62, 5.28, 30.64], [0.62, 5.29, 27.7], [1.95, 2.63, 27.64], [0.62, 11.93, 49.23], [-0.71, 1.31, 49.23], [-0.71, 1.3, 46.3], [0.62, 11.92, 46.3], [0.62, 11.92, 43.1], [-0.71, 1.3, 43.1], [-0.71, 1.3, 39.99], [0.62, 11.92, 39.99], [0.62, 11.92, 36.89], [-0.71, 1.3, 36.89], [-0.71, 1.3, 33.79], [0.62, 11.92, 33.79], [0.62, 11.92, 30.61], [-0.71, 1.3, 30.64], [-0.71, 1.3, 27.7], [0.62, 11.93, 27.64]], "relaxed_positions_A": [[-0.39, 6.99, 6.77], [-0.68, 7.79, 7.58], [-0.92, 8.73, 8.45], [-2.16, 9.02, 9.4], [-3.49, 8.05, 9.63], [-2.28, 10.46, 10.25], [-4.54, 7.9, 10.22], [-1.53, 11.42, 10.4], [1.06, 1.09, 10.77], [5.75, 5.76, 10.58], [-6.58, 6.68, 11.66], [-0.97, 7.61, 12.58], [0.97, 5.67, 12.58], [-1.66, 8.3, 13.28], [1.66, 4.98, 13.28], [-2.35, 8.99, 13.97], [2.35, 4.29, 13.97], [3.32, 3.32, 14.94], [-4.29, 8.99, 15.9], [4.29, 4.29, 15.9], [-4.98, 8.3, 16.6], [4.98, 4.98, 16.6], [-5.67, 7.61, 17.29], [-0.97, 12.31, 17.29], [0.0, 0.0, 18.26], [-0.97, 7.61, 19.22], [0.97, 5.67, 19.22], [-1.66, 8.3, 19.92], [1.66, 4.98, 19.92], [-2.35, 8.99, 20.61], [2.35, 4.29, 20.61], [3.72, 3.72, 21.45], [-3.58, 9.71, 22.89], [-1.75, 11.52, 21.86], [-4.45, 8.91, 22.6], [-1.1, 12.2, 22.63], [-5.33, 8.1, 22.34], [-0.44, 12.87, 23.39], [-5.92, 7.4, 23.79], [-0.04, 4.53, 24.67], [-0.0, 3.32, 24.62], [0.04, 2.1, 24.66], [6.25, 6.99, 6.77], [-0.68, 1.15, 7.58], [-0.92, 2.09, 8.45], [-2.16, 2.38, 9.4], [3.15, 8.05, 9.63], [-2.28, 3.82, 10.25], [2.1, 7.9, 10.22], [-1.53, 4.78, 10.4], [1.06, 7.73, 10.77], [-0.89, 5.76, 10.58], [0.05, 6.68, 11.66], [5.67, 7.61, 12.58], [-5.67, 5.67, 12.58], [-1.66, 1.66, 13.28], [-4.98, 4.98, 13.28], [-2.35, 2.35, 13.97], [-4.29, 4.29, 13.97], [-3.32, 3.32, 14.94], [2.35, 8.99, 15.9], [-2.35, 4.29, 15.9], [1.66, 8.3, 16.6], [-1.66, 4.98, 16.6], [0.97, 7.61, 17.29], [-0.97, 5.67, 17.29], [0.0, 6.64, 18.26], [5.67, 7.61, 19.22], [-5.67, 5.67, 19.22], [-1.66, 1.66, 19.92], [-4.98, 4.98, 19.92], [-2.35, 2.35, 20.61], [-4.29, 4.29, 20.61], [2.92, 9.56, 21.45], [1.75, 8.39, 21.86], [-3.06, 3.56, 22.89], [1.1, 7.71, 22.62], [-2.18, 4.36, 22.6], [0.44, 7.04, 23.38], [-1.3, 5.16, 22.33], [-0.72, 5.86, 23.79], [-4.53, 6.75, 24.57], [-3.32, 6.63, 24.5], [-2.11, 6.52, 24.56], [-0.71, 7.95, 49.24], [-2.03, 10.61, 49.24], [-2.03, 10.6, 46.31], [-0.7, 7.94, 46.31], [-0.71, 7.94, 43.1], [-2.03, 10.6, 43.1], [-2.03, 10.6, 40.0], [-0.71, 7.94, 40.0], [-0.71, 7.94, 36.9], [-2.03, 10.6, 36.9], [-2.03, 10.6, 33.8], [-0.71, 7.94, 33.8], [-0.7, 7.95, 30.62], [-2.03, 10.6, 30.63], [-2.03, 10.6, 27.68], [-0.7, 7.94, 27.64], [3.27, 6.63, 49.24], [1.95, 9.28, 49.24], [1.95, 9.27, 46.31], [3.28, 6.61, 46.31], [3.28, 6.62, 43.1], [1.95, 9.27, 43.1], [1.95, 9.27, 40.0], [3.28, 6.62, 40.0], [3.28, 6.62, 36.9], [1.95, 9.27, 36.9], [1.95, 9.27, 33.8], [3.28, 6.62, 33.8], [3.28, 6.62, 30.61], [1.95, 9.27, 30.63], [1.95, 9.28, 27.68], [3.28, 6.62, 27.61], [-2.04, 3.97, 49.24], [-3.36, 6.62, 49.24], [-3.36, 6.61, 46.31], [-2.03, 3.96, 46.31], [-2.03, 3.96, 43.1], [-3.36, 6.62, 43.1], [-3.36, 6.62, 40.0], [-2.03, 3.96, 40.0], [-2.03, 3.96, 36.9], [-3.36, 6.62, 36.9], [-3.36, 6.62, 33.8], [-2.03, 3.96, 33.8], [-2.03, 3.96, 30.63], [-3.36, 6.62, 30.69], [-3.36, 6.62, 27.78], [-2.04, 3.96, 27.66], [1.95, 2.64, 49.24], [0.62, 5.3, 49.24], [0.62, 5.29, 46.31], [1.95, 2.63, 46.31], [1.95, 2.63, 43.1], [0.62, 5.29, 43.1], [0.62, 5.29, 40.0], [1.95, 2.63, 40.0], [1.95, 2.63, 36.9], [0.62, 5.29, 36.9], [0.62, 5.29, 33.8], [1.95, 2.63, 33.8], [1.95, 2.64, 30.64], [0.62, 5.29, 30.67], [0.63, 5.28, 27.72], [1.96, 2.64, 27.66], [0.62, 11.94, 49.24], [-0.7, 1.31, 49.24], [-0.7, 1.3, 46.31], [0.63, 11.92, 46.31], [0.62, 11.93, 43.1], [-0.71, 1.31, 43.1], [-0.71, 1.31, 40.0], [0.62, 11.93, 40.0], [0.62, 11.93, 36.9], [-0.71, 1.31, 36.9], [-0.71, 1.31, 33.8], [0.62, 11.93, 33.8], [0.62, 11.93, 30.62], [-0.71, 1.3, 30.67], [-0.71, 1.32, 27.71], [0.62, 11.93, 27.64]], "largest_force_eV_per_A": 0.023}, "notes_on_the_results": {"warnings": ["SiC₂N₄'s bare levels, and so the dipole, are those of its partly filled plane, and may be far from a real surface's. So may the line-up, where the crystals hardly bond.", "Spin–orbit coupling may close or invert PbSe's gap, so its edges may be out by a few tenths of an eV.", "The joined cell has rearranged, moving an atom of N in SiC₂N₄ by 3.6 Å, and another search could end elsewhere.", "Alone, the slab of SiC₂N₄ has rearranged, moving an atom of N by 3.6 Å, much as in the joined cell. Its bare levels are that slab's, and the work is measured against it.", "In the joined cell, through much of the slab of SiC₂N₄, some distances between neighbours have changed by about 1.0 Å beyond any strain, so it may no longer have the structure that is named.", "The comparison with measurements had each search's own bare slabs and joined cell, so it doesn't test a work that is found this way.", "The comparison with measurements had no search of the whole zone, and took every spin–orbit shift from r²SCAN, so it doesn't test how the edges of PbSe are found here."]}, "run_times": ["structure search with the learned potential PET-MAD and D3 (164 atoms): 504 s on 16 vCPUs (AMD EPYC).", "r²SCAN+rVV10 potentials and edges of a bulk crystal in our DFT code, 2 runs (2 to 14 atoms): 4 to 5 s each on 16 vCPUs (AMD EPYC).", "HSE06 band edges of a bulk crystal in our DFT code, 2 runs (2 to 14 atoms): 6 to 7 s each on 16 vCPUs (AMD EPYC).", "r²SCAN+rVV10 relaxation of a slab in our DFT code, 4 runs (80 to 164 atoms): 44 to 2,666 s each on 16 vCPUs (AMD EPYC, Intel Xeon).", "r²SCAN+rVV10 single point of a slab in our DFT code, 3 runs (80 to 164 atoms): 14 to 372 s each on 16 vCPUs (AMD EPYC, Intel Xeon).", "r²SCAN+rVV10 single point of the table's slab in our DFT code (84 atoms): 33 s on 16 vCPUs (Intel Xeon).", "r²SCAN+rVV10 single point of a slab in our DFT code, 2 runs (164 atoms): 128 to 319 s each on 16 vCPUs (Intel Xeon).", "r²SCAN+rVV10 single point of a slab in our DFT code, 2 runs (80 to 84 atoms): 60 to 121 s each on 8 vCPUs (Intel Xeon).", "potentials and band edges of a bulk crystal in our DFT code, in r²SCAN+rVV10, 2 runs (2 to 14 atoms): 5 to 10 s each on 16 vCPUs (AMD EPYC, Intel Xeon).", "search of a film's placings with the learned potential PET-MAD and D3 (164 atoms): 116 s on 16 vCPUs (AMD EPYC).", "r²SCAN+rVV10 relaxation of a slab in our DFT code (164 atoms): 294 s on 16 vCPUs (Intel Xeon).", "HSE06 band edges of SiC₂N₄, at listed points and over the zone, in our DFT code (14 atoms): 13 s on 16 vCPUs (AMD EPYC).", "HSE06 band edges of PbSe, at listed points and over the zone, in our DFT code (2 atoms): 9 s on 16 vCPUs (Intel Xeon).", "HSE06 band edges of PbSe over the zone, without and with spin–orbit coupling, each started from r²SCAN, in our DFT code (2 atoms): 41 s on 16 vCPUs (Intel Xeon)."]}